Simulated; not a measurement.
{"reaction": "TiBr4 + Al(CH3)2Cl → TiBr3Cl + Al(CH3)2Br", "what": "Exchange of ligands in the gas: Br on Ti changes places with Cl on the Al of Al(CH3)2Cl.", "about": "One reaction of two uncharged molecules in the gas. The first is a precursor for atomic layer or chemical vapour deposition, a fragment of one or the product of its earlier exchanges, and the other a co-reactant, etchant, by-product or radical that it may meet. Such reactions run where doses overlap, and are only analogues of those on a surface. The reaction was listed by rule, so the same pair may react faster in another way, and its molecules may never have been made. Each is taken as a monomer, though some, such as BH3 and many of Al's, dimerise. Formulas show which atoms are joined, and no multiple bonds.", "method": {"program": "PySCF 2.15.1, in Gaussian basis sets with density fitting. Elements beyond Kr have scalar-relativistic core potentials, and lighter ones no relativity.", "search": "The learned potential OrbMol-v2 searched each molecule's shapes, conformers and spins. It sought the path from random guesses with the bonds half made, and by drawing the free molecules together, and followed each saddle down on both sides. Isomers of one complex are taken to interconvert freely.", "structures": "The lowest few forms of each molecule and the lowest path's saddles were relaxed in ωB97X-D3(BJ), in def2-TZVP with def2-SVP on C and H. So were that path's intermediates, and the reactants' complex and the deepest one where the potential binds them by over 34 kJ/mol, in one whole spin. That functional also gave the harmonic vibrations (by finite differences), the dipoles, the Mayer bond orders and the Hirshfeld charges, whose free atoms are spherical, spin-restricted Hartree–Fock ones.", "energies": "Single points on those structures in def2-TZVPD, with no counterpoise correction. ωB97M-V is the main method, and each molecule has the spin that is lowest in it. Open shells are unrestricted, and so is a singlet saddle, pair's complex or molecule with a partly filled d shell, where ωB97X-D3(BJ) finds that lower. Those states were tested for stability only in that functional, from which the others start. The d⁰ molecules of Cr, Ru and Os were tested too, unless a doubt says otherwise, but are taken as open shells only where all four functionals prefer that by 8 kJ/mol or more, since exact exchange favours it. Other singlet molecules are restricted and untested. r²SCAN has no exact exchange, and usually puts barriers too low. Spin–orbit coupling is left out, but for the levels of free O, OH and halogen atoms, which are from separate first-order PBE0 runs in our DFT code.", "CCSD(T)": "On restricted Hartree–Fock orbitals with a frozen core, in def2-TZVPP, plus MP2's change on going to def2-QZVPP. It isn't extrapolated to a complete basis. Transition metals' outer s and p shells, and the d shells of Ga to Br and In to I, are correlated in these valence bases with no counterpoise correction, which overbinds their saddles and complexes (by up to 26 kJ/mol, or 39%, in a few tests in MP2).", "thermal_terms": "Ideal gases at 1 bar, of rigid rotors with unscaled harmonic vibrations, each in one conformer. The entropy of modes under about 100 cm⁻¹ is damped by Grimme's formula. All the methods share these terms.", "rates": "Transition-state theory from the free reactants over each saddle, with Eckart's tunnelling. That is in series with their meeting, as hard spheres 5 Å across, and with the products' parting, by detailed balance with such a meeting (or for a single product, with its falling apart at kT/h). They're forward rates, in the limit of high pressure, with any complex in a steady state. An error of 10 kJ/mol changes one eightfold at 300 °C. The shared entropies' error can be tenfold too, and isn't in the spread."}, "known_errors": ["Against measurements on small molecules, ωB97M-V missed three of our five marks. Its reaction enthalpies are off by 7 kJ/mol on average (8%) in 27 cases with no transition metal, which passed, and by 20 (24%) in 14 with one, which missed. Its 16 rates of abstraction are off threefold on average, which passed. Its 12 other rates are off twentyfold, and their changes between like cases by 106%, which missed. The worst are its only two of transition metals: Ti(NMe2)4 with NH3 is ten million times too slow, for no known reason, and Fe(CO)4 with H2, which changes spin, 20,000 times too fast. Its 20 activation energies are off by 7 kJ/mol (42%), which missed. In that order CCSD(T), which lacks that Ti case, is off by 6%, 16%, elevenfold, eightfold and 21%. Four more cases have no calculated rate. Nearly all the rates are of silanes and germanes, and none is of Mo, W, Ru, Rh or Ir, nor of an exchange between centres, a silylation, an addition to an oxo or a transfer of O.", "In 47 random cases with a rate, most of them small, a separate search from other random starts gave one over ten times higher in 1 (2%), by 300,000 times, and over ten times lower in 2.", "DFT refines only the potential's lowest saddle for a stage, unless that fails. "], "molecules": {"TiBr4": {"spin": "singlet", "reacting_bonds": ["Ti–Br 2.30 Å, order 1.24"], "dipole_D": 0.0, "symmetry_number": 12}, "Al(CH3)2Cl": {"spin": "singlet", "reacting_bonds": ["Al–Cl 2.11 Å, order 1.14"], "charges_e": ["Al +0.58"], "dipole_D": 2.18, "symmetry_number": 2}, "TiBr3Cl": {"spin": "singlet", "reacting_bonds": ["Ti–Cl 2.15 Å, order 1.23"], "dipole_D": 0.17, "symmetry_number": 3}, "Al(CH3)2Br": {"spin": "singlet", "reacting_bonds": ["Al–Br 2.27 Å, order 1.12"], "charges_e": ["Al +0.55"], "dipole_D": 2.3, "symmetry_number": 2}}, "reaction_enthalpy_at_298_K_kJ_mol": {"ωB97M-V": 0.2, "PW6B95-D3(BJ)": 2.7, "PBE0-D3(BJ)": 1.0, "r²SCAN-D4": 1.7, "CCSD(T)": 4.1, "range": "3.9 kJ/mol, of values near zero", "signs": "too near zero to tell"}, "of_which_zero_point_kJ_mol": 0.3, "reaction_entropy_at_298_K_J_mol_K": 13.8, "ωB97M-V_reaction_free_energy_at_1_bar_kJ_mol": {"100 °C": -5.2, "200 °C": -6.8, "300 °C": -8.5, "400 °C": -10.3}, "paths": [{"whole_spin": "singlet", "tries": 64, "path": "The lowest found. A lower one may exist.", "stages": [{"no_barrier": "On the potential the free reactants can fall together into an intermediate with both the old and the new bonds with no barrier. ωB97X-D3(BJ) single points at 22 places on that approach, from +2 to -80 kJ/mol over those molecules in their lowest spins, show none over 4 kJ/mol, though one between two of them wouldn't show, and that functional and basis tend to bind more than ωB97M-V does."}, {"no_barrier": "On the potential the free products can fall together into an intermediate with both the old and the new bonds with no barrier. ωB97X-D3(BJ) single points at 24 places on that approach, from +2 to -83 kJ/mol over those molecules in their lowest spins, show none over 4 kJ/mol, though one between two of them wouldn't show, and that functional and basis tend to bind more than ωB97M-V does."}], "lowest_complexes_found": [{"what": "an intermediate with both the old and the new bonds", "enthalpy_over_the_free_reactants_at_298_K_kJ_mol": {"ωB97M-V": -43.9, "PW6B95-D3(BJ)": -51.9, "PBE0-D3(BJ)": -50.5, "r²SCAN-D4": -41.7, "range": "10.2 kJ/mol, 22% of their mean size", "signs": "agree"}, "entropy_at_298_K_J_mol_K": -161.3, "parting": ["Ti–Br 2.53 Å, order 0.74", "Al–Cl 2.26 Å, order 0.64"], "forming": ["Ti–Cl 2.48 Å, order 0.62", "Al–Br 2.46 Å, order 0.54"], "charge_on_the_first_reactants_atoms_e": 0.02}]}], "rates": {"no_saddle": "The methods enter only by the reaction's free energy, so their agreement says nothing of the rate's error.", "°C": [100, 200, 300, 400], "log10_rate_constant_cm3_per_molecule_and_s": {"ωB97M-V": [-9.7, -9.6, -9.6, -9.5], "PW6B95-D3(BJ)": [-9.8, -9.7, -9.6, -9.6], "PBE0-D3(BJ)": [-9.7, -9.6, -9.6, -9.5], "r²SCAN-D4": [-9.7, -9.7, -9.6, -9.6], "CCSD(T)": [-9.8, -9.7, -9.7, -9.6], "range": [0.1, 0.1, 0.1, 0.1]}, "ωB97M-V_log10_chance_per_collision": [-0.1, -0.1, -0.1, -0.1], "ωB97M-V_limited_at_300_°C_by": "the reactants' meeting, so this is only a ceiling, and the need to line up can make the real rate far lower"}, "run_times": ["search over shapes, conformers and spins, with the learned potential OrbMol-v2, 4 runs (5 to 10 atoms): 15 to 28 s each on 4 vCPUs (AMD EPYC, Intel Xeon).", "ωB97X-D3(BJ) relaxations and vibrations, and single points in four functionals, in PySCF, 2 runs (5 atoms): 336 to 581 s each on 8 vCPUs (AMD EPYC).", "ωB97X-D3(BJ) relaxations and vibrations, and single points in four functionals, in PySCF, 2 runs (10 atoms): 141 to 243 s each on 4 vCPUs (AMD EPYC).", "search for a reaction's path, with the learned potential OrbMol-v2 (15 atoms): 285 s on 16 vCPUs (AMD EPYC).", "ωB97X-D3(BJ) single points along a path, in PySCF, 2 runs (15 atoms): 772 to 862 s each on 16 vCPUs (AMD EPYC).", "ωB97X-D3(BJ) relaxation of a complex, its vibrations, and single points in four functionals, in PySCF (15 atoms): 3,890 s on 16 vCPUs (AMD EPYC).", "CCSD(T) in a triple-zeta basis, and MP2 in that and a quadruple-zeta one, in PySCF, 2 runs (5 atoms): 843 to 996 s each on 16 vCPUs (AMD EPYC, Intel Xeon).", "CCSD(T) in a triple-zeta basis, and MP2 in that and a quadruple-zeta one, in PySCF, 2 runs (10 atoms): 167 to 348 s each on 8 vCPUs (AMD EPYC)."]}